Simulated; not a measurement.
{"series": "Covers on the 0.79 nm (0001) film of Co (hcp)", "what_changes": "the element on its upper face, at 9.6 atoms per nm²", "about": "These values are gathered from the members' own records, and the series may have further members that aren't given here. A pair of members is compared in the methods that have both. The methods disagree on it if two put it in opposite orders, each by more than any stated margin, and it's otherwise too close to tell if one is within that margin. Signs are counted likewise. A percentage is null where the mean size is within the margin. Agreement between methods doesn't show that they're right.", "quantities": [{"quantity": "the change in the ballistic conductance along [11-20], in % of the bare film's", "methods_and_checks": ["Plane-wave DFT in VASP, for perfect, free-standing cuts through the crystal, relaxed in PBEsol, and scaled to each other method's lattice. The cover has one atom in every 2 repeats of the bare film, or 9.6 per nm². It's perfectly ordered, so it changes the bands but scatters nothing. Its atoms lie 2.5 Å apart, in rows that are 4.3 Å apart and run at 60° to [11-20] and 30° to [1-100]. Sizes are nominal. The ballistic conductance counts the open channels at 300 K, and isn't a resistivity. It hasn't been checked against measurements."], "members": [{"member": "Cl", "note": "A start with moments didn't settle or gave no result, so a lower magnetic state may be missed. Cl atoms this close in their rows probably repel one another, so they bind more weakly than in a sparser cover, and their overlap may be much of the change in conductance.", "PBEsol": -26.0, "r²SCAN": -22.0, "RPBE": -22.0}, {"member": "F", "note": "A start with moments didn't settle or gave no result, so a lower magnetic state may be missed.", "PBEsol": -23.0, "r²SCAN": -24.0, "RPBE": -23.0}, {"member": "H", "note": "Of the bare film. A start with moments didn't settle or gave no result, so a lower magnetic state may be missed.", "PBEsol": -16.0, "r²SCAN": -29.0, "RPBE": -14.0}, {"member": "N", "note": "A start with moments didn't settle or gave no result, so a lower magnetic state may be missed.", "PBEsol": -15.0, "r²SCAN": -23.0, "RPBE": -14.0}, {"member": "O", "note": "Of the bare film. A start with moments didn't settle or gave no result, so a lower magnetic state may be missed.", "PBEsol": -25.0, "r²SCAN": -26.0, "RPBE": -29.0}], "agreement": {"margin": 3.0, "all methods": {"on_each_member's_sign": {"agree": 5, "disagree": 0}, "on_each_pair's_order": {"agree": 0, "disagree": 2, "too_close_to_tell": 8}}, "r²SCAN against PBEsol": {"on_each_member's_sign": {"agree": 5, "disagree": 0}, "on_each_pair's_order": {"agree": 0, "disagree": 2, "too_close_to_tell": 8}, "mean_difference": -3.8, "mean_absolute_difference_as_percent_of_the_mean_size": 25.7, "mean_absolute_difference_in_changes_between_members_as_percent_of_their_mean_size": 132.3}, "RPBE against PBEsol": {"on_each_member's_sign": {"agree": 5, "disagree": 0}, "on_each_pair's_order": {"agree": 6, "disagree": 0, "too_close_to_tell": 4}, "mean_difference": 0.6, "mean_absolute_difference_as_percent_of_the_mean_size": 10.5, "mean_absolute_difference_in_changes_between_members_as_percent_of_their_mean_size": 58.1}}}, {"quantity": "the change in the ballistic conductance along [1-100], in % of the bare film's", "methods_and_checks": ["Plane-wave DFT in VASP, for perfect, free-standing cuts through the crystal, relaxed in PBEsol, and scaled to each other method's lattice. The cover has one atom in every 2 repeats of the bare film, or 9.6 per nm². It's perfectly ordered, so it changes the bands but scatters nothing. Its atoms lie 2.5 Å apart, in rows that are 4.3 Å apart and run at 60° to [11-20] and 30° to [1-100]. Sizes are nominal. The ballistic conductance counts the open channels at 300 K, and isn't a resistivity. It hasn't been checked against measurements."], "members": [{"member": "Cl", "note": "A start with moments didn't settle or gave no result, so a lower magnetic state may be missed. Cl atoms this close in their rows probably repel one another, so they bind more weakly than in a sparser cover, and their overlap may be much of the change in conductance.", "PBEsol": -7.0, "r²SCAN": -1.0, "RPBE": -2.0}, {"member": "F", "note": "A start with moments didn't settle or gave no result, so a lower magnetic state may be missed.", "PBEsol": -10.0, "r²SCAN": -11.0, "RPBE": -10.0}, {"member": "H", "note": "Of the bare film. A start with moments didn't settle or gave no result, so a lower magnetic state may be missed.", "PBEsol": -1.0, "r²SCAN": -11.0, "RPBE": 2.0}, {"member": "N", "note": "A start with moments didn't settle or gave no result, so a lower magnetic state may be missed.", "PBEsol": -10.0, "r²SCAN": -14.0, "RPBE": -8.0}, {"member": "O", "note": "Of the bare film. A start with moments didn't settle or gave no result, so a lower magnetic state may be missed.", "PBEsol": -13.0, "r²SCAN": -18.0, "RPBE": -20.0}], "agreement": {"margin": 3.0, "all methods": {"on_each_member's_sign": {"agree": 3, "disagree": 0, "too_close_to_tell": 2}, "on_each_pair's_order": {"agree": 2, "disagree": 1, "too_close_to_tell": 7}}, "r²SCAN against PBEsol": {"on_each_member's_sign": {"agree": 3, "disagree": 0, "too_close_to_tell": 2}, "on_each_pair's_order": {"agree": 2, "disagree": 1, "too_close_to_tell": 7}, "mean_difference": -2.8, "mean_absolute_difference_as_percent_of_the_mean_size": 63.4, "mean_absolute_difference_in_changes_between_members_as_percent_of_their_mean_size": 133.3}, "RPBE against PBEsol": {"on_each_member's_sign": {"agree": 3, "disagree": 0, "too_close_to_tell": 2}, "on_each_pair's_order": {"agree": 5, "disagree": 0, "too_close_to_tell": 5}, "mean_difference": 0.6, "mean_absolute_difference_as_percent_of_the_mean_size": 41.5, "mean_absolute_difference_in_changes_between_members_as_percent_of_their_mean_size": 100.0}}}]}